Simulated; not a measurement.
{"formula": "LiUVO6", "space_group": "P-1", "property": "orbital make-up of the electronic states", "method": {"name": "r²SCAN, with Löwdin's projections of the states", "program": "our DFT code", "known_error": "In our tests on 61 crystals, our DFT code and VASP agreed within 0.05 eV on a centre and 1 point on a share nine times in ten, but another choice of orbitals often changes a share by 10 to 60% of itself, and typically moves a centre by 0.1 eV, or by 0.3 for an early metal's d and 0.7 for a metal's p."}, "notes": ["Our DFT code projects the states on free atoms' orbitals, made orthogonal by Löwdin's method, and our own script averages over energy, so counts and shares are approximate.", "A shell's centre is the mean energy of the middle 80% of its filled states, over all its element's atoms, and its marks are the means around their 10% and 90% points. Its count includes its share of the bonds, so a formally empty shell has one too.", "What a shell has below the lowest energy that is counted, as in the 2s bands of N, O and F, is left out, so its count can be short.", "Energies are from the valence-band top, and states are counted down to −12 eV. A shell may have gaps between its marks, so its centre is a mean and needn't be a level. Weight in a distant band can pull a mark far out, and the centre too.", "In reality the 5f states of U are much changed by spin–orbit coupling and by correlation, which are left out, so their figures are only a rough guide.", "The shares of the highest filled and the lowest empty state are means over any states that are degenerate with them. Those within 0.3 eV can differ, since a flatter band nearby can outweigh that state.", "The rest of the states lies in shells that aren't named, such as most elements' outer s, or in no orbital, as between the atoms. Most metals' empty p shells aren't projected on, so their neighbours' counts and shares take in part of that weight.", "The d shell of U is wide enough to take in part of the neighbours' states, so its weight in the filled states can be too high.", "The remaining notes are on the crystal's structure and ground state.", "Where empty 5f levels set the gap, that in r²SCAN can be far narrower than a hybrid functional's, and we haven't tested it against measurement.", "With spin–orbit coupling a gap in r²SCAN is usually too narrow, so it needn't be nearer the real one than the gap without."], "values": {"filled_shells": {"U 6d": {"electrons_per_atom": 1.6, "centre_eV": -3.18, "lower_mark_eV": -4.0, "upper_mark_eV": -1.9}, "U 5f": {"electrons_per_atom": 2.6, "centre_eV": -1.8, "lower_mark_eV": -3.1, "upper_mark_eV": -0.4}, "V 3d": {"electrons_per_atom": 2.9, "centre_eV": -3.22, "lower_mark_eV": -4.1, "upper_mark_eV": -1.9}, "O 2p": {"electrons_per_atom": 4.6, "centre_eV": -2.22, "lower_mark_eV": -3.8, "upper_mark_eV": -0.6}}, "shares_within_0.3_eV_of_the_valence_band_top_percent": {"O 2p": 73, "U 5f": 19, "V 3d": 1, "the rest": 7}, "shares_within_0.3_eV_of_the_conduction_band_bottom_percent": {"U 5f": 90, "V 3d": 7, "O 2p": 2, "the rest": 1}, "shares_of_the_highest_filled_state_percent": {"O 2p": 72, "U 5f": 21, "the rest": 7}, "shares_of_the_lowest_empty_state_percent": {"U 5f": 95, "V 3d": 3, "O 2p": 1, "the rest": 1}}, "structure": {"cell": {"a": 5.57, "b": 5.497, "c": 9.633, "alpha": 86.75, "beta": 79.38, "gamma": 84.64}, "sites": [["Li", "2i", 0.093, 0.5057, 0.2419], ["U", "1a", 0, 0, 0], ["U", "1h", 0.5, 0.5, 0.5], ["V", "2i", 0.3767, -0.0004, 0.2604], ["O", "2i", 0.1116, 0.7017, 0.064], ["O", "2i", 0.1501, 0.1537, 0.1803], ["O", "2i", 0.2127, 0.4791, 0.6215], ["O", "2i", 0.3019, 0.7187, 0.3376], ["O", "2i", 0.3606, 0.039, 0.8594], ["O", "2i", 0.4218, 0.1794, 0.388]], "relaxed_in": "r²SCAN", "starting_structure": "a guess, made by putting other elements into another crystal's structure, and relaxing or resizing it with learned potentials"}, "ground_state": {"method": "r²SCAN", "program": "our DFT code", "energy_above_hull_meV_per_atom": 0, "magnetic_order": "none"}, "run_times": {"this_property": ["Our DFT code, r²SCAN single point with density of states (18 atoms, 75 k-points, 600-point k-mesh for the density of states): 67 s on 16 vCPUs (Intel Xeon)."]}}